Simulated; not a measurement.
{"formula": "Y8CO4N3", "space_group": "R-3m", "property": "Bader charges", "method": {"name": "r²SCAN, with Bader's analysis of the density", "program": "our DFT code", "known_error": "In our tests on over 100 crystals, our DFT code's and VASP's mean charges of an element differed by 0.01 e in the median, and by about 0.3 e at most, in perchlorates, where our DFT code's match a calculation with all the electrons."}, "notes": ["A Bader charge is not an oxidation state: in a salt it's usually smaller, and in an alloy it also counts how the atoms share the space.", "Our own script averages the atoms' charges, and gives any maximum of the density on a bond between two like atoms of a non-metal or metalloid to those atoms.", "Electrons between the atoms, as in an electride, count as an atom's unless the density has a maximum there."], "structure": {"cell": {"a": 6.893, "c": 16.854}, "sites": [["Y", "6c", 0, 0, 0.2532], ["Y", "18h", 0.1665, 0.8335, 0.0807], ["C", "3a", 0, 0, 0], ["O", "3b", 0, 0, 0.5], ["O", "9d", 0.5, 0, 0.5], ["N", "9e", 0.5, 0, 0]], "relaxed_in": "r²SCAN", "starting_structure": "a guess, made by putting other elements into another crystal's structure, and relaxing or resizing it with learned potentials"}, "values": {"mean_charges_e": {"Y": 1.84, "C": -2.35, "O": -1.56, "N": -2.04}, "mean_basin_volumes_Å3": {"Y": 13.6, "C": 17.9, "O": 14.3, "N": 15.8}}, "ground_state": {"method": "r²SCAN", "program": "our DFT code", "energy_above_hull_meV_per_atom": 11, "magnetic_order": "none"}, "run_times": {"this_property": ["Our DFT code, r²SCAN single point with Bader charges (16 atoms, 1,024 k-points): 15 s on 16 vCPUs (AMD EPYC)."]}}